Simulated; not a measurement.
{"series": "Selective deposition: MoF₆ [molybdenum hexafluoride] on a layer of Hacac [acetylacetone (enol)] on each surface", "what_changes": "the surface", "about": "These values are gathered from the members' own records, and the series may have further members that aren't given here. A pair of members is compared in the methods that have both. The methods disagree on it if two put it in opposite orders, each by more than any stated margin, and it's otherwise too close to tell if one is within that margin. Signs are counted likewise. A percentage is null where the mean size is within the margin. Agreement between methods doesn't show that they're right.", "quantities": [{"quantity": "the whole precursor's adsorption energy on the full layer, in eV", "methods_and_checks": ["Plane-wave PAW DFT on slabs in the DFT code. Learned potentials proposed the structures, r²SCAN+rVV10 converged them, and any other method is a single point on those. Energies have no zero-point terms. Each member has the fastest of its searched reactions, by transition-state theory at 250 °C and 10 Pa, so the sort can change along the series. A product can fall back until its by-product leaves, or until a further step uses it up, which is assumed to take a second. An H atom that splits off an arriving molecule on a metal is assumed not to return. The layer is one packing in a small periodic cell, on an ideal slab, and a missing molecule repeats in every cell. A real layer has a range of gaps, and boundaries and dirt, and can spread aside to make room. A co-reactant can also change it, as by hydrolysing a silane's remaining ligands. So these numbers don't say whether a real film grows. No barrier in a layer has been checked against a measurement. Forty cases on layers were searched again, from another seed and with twice the effort. In r²SCAN+rVV10, 76 bound states moved by 0.06 eV on average (5% of the binding), and three were lower by 0.2 to 0.9 eV. 126 reactions' tops moved by 0.15 eV (13% of their mean distance from the gas's level): 12 were lower by 0.2 to 1.3 eV, and 14 higher by 0.2 to 1.0. So the fastest rate at 250 °C moved over a hundredfold on 17 of 75 faces. Both searches share their potentials and their rules for sites, and can miss the same path. These are calculated steps on ideal slabs, and no forecast of whether or where a film grows, even where the methods agree. A rule that we built on such steps called 22 of 50 published cases of selective deposition rightly (44%), where always saying “no selectivity” gets 25."], "members": [{"member": "amorphous SiO₂ with 4.1 OH per nm²", "r²SCAN+rVV10": -0.73, "rev-vdW-DF2": -0.59, "optB88-vdW": -0.85, "HSE06-D3(BJ)": -0.76}, {"member": "bare Mo(110)", "note": "It's held by a transfer of charge, with no bond, and so this depends on its coverage.", "r²SCAN+rVV10": -1.69, "rev-vdW-DF2": -1.38, "optB88-vdW": -1.59}, {"member": "bare TiN(100)", "note": "It's held by a transfer of charge, with no bond, and so this depends on its coverage.", "r²SCAN+rVV10": -2.21, "rev-vdW-DF2": -1.72, "optB88-vdW": -1.97}, {"member": "bare W(110)", "note": "It binds more strongly beyond a barrier to its entry. It's held by a transfer of charge, with no bond, and so this depends on its coverage.", "r²SCAN+rVV10": -1.43, "rev-vdW-DF2": -1.13, "optB88-vdW": -1.37}], "agreement": {"margin": 0.1, "all methods": {"on_each_member's_sign": {"agree": 4, "disagree": 0}, "on_each_pair's_order": {"agree": 6, "disagree": 0}}, "rev-vdW-DF2 against r²SCAN+rVV10": {"on_each_member's_sign": {"agree": 4, "disagree": 0}, "on_each_pair's_order": {"agree": 6, "disagree": 0}, "mean_difference": 0.31, "mean_absolute_difference_as_percent_of_the_mean_size": 20.5, "mean_absolute_difference_in_changes_between_members_as_percent_of_their_mean_size": 22.6}, "optB88-vdW against r²SCAN+rVV10": {"on_each_member's_sign": {"agree": 4, "disagree": 0}, "on_each_pair's_order": {"agree": 6, "disagree": 0}, "mean_difference": 0.07, "mean_absolute_difference_as_percent_of_the_mean_size": 8.6, "mean_absolute_difference_in_changes_between_members_as_percent_of_their_mean_size": 23.8}}}, {"quantity": "the energy of the fastest reaction's top on the full layer, from the reactants, in eV", "methods_and_checks": ["Plane-wave PAW DFT on slabs in the DFT code. Learned potentials proposed the structures, r²SCAN+rVV10 converged them, and any other method is a single point on those. Energies have no zero-point terms. Each member has the fastest of its searched reactions, by transition-state theory at 250 °C and 10 Pa, so the sort can change along the series. A product can fall back until its by-product leaves, or until a further step uses it up, which is assumed to take a second. An H atom that splits off an arriving molecule on a metal is assumed not to return. The layer is one packing in a small periodic cell, on an ideal slab, and a missing molecule repeats in every cell. A real layer has a range of gaps, and boundaries and dirt, and can spread aside to make room. A co-reactant can also change it, as by hydrolysing a silane's remaining ligands. So these numbers don't say whether a real film grows. No barrier in a layer has been checked against a measurement. Forty cases on layers were searched again, from another seed and with twice the effort. In r²SCAN+rVV10, 76 bound states moved by 0.06 eV on average (5% of the binding), and three were lower by 0.2 to 0.9 eV. 126 reactions' tops moved by 0.15 eV (13% of their mean distance from the gas's level): 12 were lower by 0.2 to 1.3 eV, and 14 higher by 0.2 to 1.0. So the fastest rate at 250 °C moved over a hundredfold on 17 of 75 faces. Both searches share their potentials and their rules for sites, and can miss the same path. These are calculated steps on ideal slabs, and no forecast of whether or where a film grows, even where the methods agree. A rule that we built on such steps called 22 of 50 published cases of selective deposition rightly (44%), where always saying “no selectivity” gets 25."], "members": [{"member": "amorphous SiO₂ with 4.1 OH per nm²", "note": "O–H* + MoF₆ → O–MoF₅* + HF.", "r²SCAN+rVV10": -0.14, "rev-vdW-DF2": 0.12, "optB88-vdW": -0.01, "HSE06-D3(BJ)": 0.05}, {"member": "bare Mo(110)", "note": "MoF₆ → its products* (Mo–F parted). Somewhere on its path inhibitors have moved across the face, with no barrier calculated for that.", "r²SCAN+rVV10": -1.48, "rev-vdW-DF2": -0.23, "optB88-vdW": -0.67}, {"member": "bare TiN(100)", "note": "MoF₆ → MoF₅* + F*. Its top is a constrained structure, and no saddle. Its product has a MoF₅ with no bond to the face or the layer. Whether that would stay wasn't calculated.", "r²SCAN+rVV10": -0.79, "rev-vdW-DF2": -0.03, "optB88-vdW": -0.37}, {"member": "bare W(110)", "note": "MoF₆ → MoF₆*, between the inhibitors. Its top is a constrained structure, and no saddle. Somewhere on its path inhibitors have moved across the face, with no barrier calculated for that.", "r²SCAN+rVV10": -0.64, "rev-vdW-DF2": -0.26, "optB88-vdW": -0.62}], "agreement": {"margin": 0.1, "all methods": {"on_each_member's_sign": {"agree": 2, "disagree": 1, "too_close_to_tell": 1}, "on_each_pair's_order": {"agree": 4, "disagree": 1, "too_close_to_tell": 1}}, "rev-vdW-DF2 against r²SCAN+rVV10": {"on_each_member's_sign": {"agree": 2, "disagree": 1, "too_close_to_tell": 1}, "on_each_pair's_order": {"agree": 4, "disagree": 1, "too_close_to_tell": 1}, "mean_difference": 0.662, "mean_absolute_difference_as_percent_of_the_mean_size": 86.9, "mean_absolute_difference_in_changes_between_members_as_percent_of_their_mean_size": 80.3}, "optB88-vdW against r²SCAN+rVV10": {"on_each_member's_sign": {"agree": 3, "disagree": 0, "too_close_to_tell": 1}, "on_each_pair's_order": {"agree": 4, "disagree": 1, "too_close_to_tell": 1}, "mean_difference": 0.345, "mean_absolute_difference_as_percent_of_the_mean_size": 45.2, "mean_absolute_difference_in_changes_between_members_as_percent_of_their_mean_size": 63.8}}}, {"quantity": "the whole precursor's adsorption energy on the layer with one molecule missing, in eV", "methods_and_checks": ["Plane-wave PAW DFT on slabs in the DFT code. Learned potentials proposed the structures, r²SCAN+rVV10 converged them, and any other method is a single point on those. Energies have no zero-point terms. Each member has the fastest of its searched reactions, by transition-state theory at 250 °C and 10 Pa, so the sort can change along the series. A product can fall back until its by-product leaves, or until a further step uses it up, which is assumed to take a second. An H atom that splits off an arriving molecule on a metal is assumed not to return. The layer is one packing in a small periodic cell, on an ideal slab, and a missing molecule repeats in every cell. A real layer has a range of gaps, and boundaries and dirt, and can spread aside to make room. A co-reactant can also change it, as by hydrolysing a silane's remaining ligands. So these numbers don't say whether a real film grows. No barrier in a layer has been checked against a measurement. Forty cases on layers were searched again, from another seed and with twice the effort. In r²SCAN+rVV10, 76 bound states moved by 0.06 eV on average (5% of the binding), and three were lower by 0.2 to 0.9 eV. 126 reactions' tops moved by 0.15 eV (13% of their mean distance from the gas's level): 12 were lower by 0.2 to 1.3 eV, and 14 higher by 0.2 to 1.0. So the fastest rate at 250 °C moved over a hundredfold on 17 of 75 faces. Both searches share their potentials and their rules for sites, and can miss the same path. These are calculated steps on ideal slabs, and no forecast of whether or where a film grows, even where the methods agree. A rule that we built on such steps called 22 of 50 published cases of selective deposition rightly (44%), where always saying “no selectivity” gets 25."], "members": [{"member": "bare Mo(110)", "note": "No sound bound state of the whole precursor was found."}, {"member": "bare TiN(100)", "r²SCAN+rVV10": -4.58, "rev-vdW-DF2": -3.21, "optB88-vdW": -3.69}, {"member": "bare W(110)", "r²SCAN+rVV10": -3.96, "rev-vdW-DF2": -3.18, "optB88-vdW": -3.42}], "agreement": {"margin": 0.1, "all methods": {"on_each_member's_sign": {"agree": 2, "disagree": 0}, "on_each_pair's_order": {"agree": 0, "disagree": 0, "too_close_to_tell": 1}}, "rev-vdW-DF2 against r²SCAN+rVV10": {"on_each_member's_sign": {"agree": 2, "disagree": 0}, "on_each_pair's_order": {"agree": 0, "disagree": 0, "too_close_to_tell": 1}, "mean_difference": 1.07, "mean_absolute_difference_as_percent_of_the_mean_size": 25.2, "mean_absolute_difference_in_changes_between_members_as_percent_of_their_mean_size": 95.2}, "optB88-vdW against r²SCAN+rVV10": {"on_each_member's_sign": {"agree": 2, "disagree": 0}, "on_each_pair's_order": {"agree": 1, "disagree": 0}, "mean_difference": 0.715, "mean_absolute_difference_as_percent_of_the_mean_size": 16.7, "mean_absolute_difference_in_changes_between_members_as_percent_of_their_mean_size": 56.5}}}]}